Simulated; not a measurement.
{"film": "amorphous In–Ga oxide (In:Ga = 2:1)", "defect": "an oxygen vacancy", "series": "Oxygen vacancies in amorphous In–Ga oxide (In:Ga = 2:1), from site to site", "method": "Plane-wave PAW DFT in our DFT code, at the one k-point (¼, ¼, ¼) and at the film's own fixed lattice. r²SCAN found the structures, with the middle of a smooth cutoff at 330 eV in the searches and then at 540 eV. HSE06, DD-PBE0 and HISS are single points at those structures, at 510 eV. DD-PBE0 has 1/ε∞ = 0.259 of exact exchange, by the film's calculated ε∞, and HISS is a double range-separated hybrid. An even number of electrons was relaxed without spin, and then tested for a lower magnetic state in r²SCAN, but in the hybrids only at saddles with a narrow gap. \"HSE06, relaxed\" is no single point, but has each structure converged again in HSE06. At each charge DFT relaxed starting structures about the site, and for a full shell that stayed there a learned potential proposed more. The lowest form at the site was taken, which needn't be the lowest in the cell. Where hops were searched, it then settled, step by step, into any lower minimum that it reaches with its electrons kept, either over less than 0.2 eV or, if that minimum is no hop away, by a way no higher than its lowest hop. Values are for the settled form unless they say otherwise. A vacancy lies at that O site of the perfect film which is left over when all O are matched to those by the least movement, so it can move while trapped electrons stay on some of the same metals. An ionised one often settles at another site, and its main level then includes that move. Annealing, which wasn't done, would let an ionised one find lower sites and the glass close up further about it, and so raise its levels. A hop moves an O or H by over 1.5 Å to another site, or changes what an H is bonded to. It keeps any trapped electrons at every minimum and saddle on its way, and in r²SCAN has a barrier back of at least 0.15 eV. Its barrier is r²SCAN's highest saddle over the start, with no zero-point energy or correction for images. Where it has several, those within 0.1 eV of that one were tested too, and some lower ones, as where its prefactor is large. Its rate adds the waiting time over any of them that lengthens the wait by a quarter or more in some method. An untested one may still be the slowest. A rate is along that one way, and counts no time in any minimum but the start. A hop's end may fall further. A single hop may be undone, so these aren't the activation energies of diffusion. Climbing-image nudged elastic bands (NEBs) ran towards the likeliest neighbouring minima. A saddle was sought at each hump, and any that converged was relaxed down both sides, until saddles, or NEBs with no hump, joined the two ends, or a few rounds had run. The lowest hops found are given, with each sort of end in turn. Rates are from harmonic transition-state theory with quantum modes and no thermal expansion, times Skodje and Truhlar's tunnelling factor for a parabolic barrier. A prefactor is one saddle's rate divided by exp(−barrier/kT), so it includes the zero-point energy, which the barrier leaves out. Every method's rate has r²SCAN's prefactor, in which any other mode within 15 cm⁻¹ of zero counts as 15. The modes are the whole cell's, at the lower cutoff. Structures and charges are r²SCAN's. In, Ga and Zn count as bonded to O within 2.65, 2.35 and 2.5 Å, and to H within 2.45, 2.2 and 2.25. A bond to O is broken or made if it passes that by 0.15 Å on both sides. Coordinates are in Å from the O, the vacant site, the H or the middle of two H.", "film's_making": "The film is modelled by 8 cubic, periodic and stoichiometric cells of 180 atoms, with no surface and no hydrogen of their own. A learned potential cooled each from a melt, at 10 K/ps from 1,900 to 700 K, at no pressure. r²SCAN relaxed the cells to zero pressure, though a cube keeps a shear stress of about 1 GPa, and aged them: it put a vacancy (neutral, and +2) or a proton at each O, or a hydride beside each metal atom, relaxed, undid that and relaxed again, and kept any form that was over 0.04 eV lower with no O–O or metal–metal bond. A wider search can still find lower ones. A sputtered or ALD film isn't made so, and its structure may differ.", "known_errors": "At 34 sites r²SCAN's search was repeated with twice the effort and another seed. Of their 50 lowest barriers, 37 stayed within 0.05 eV. The rest moved by a median of 24%, and three several-fold, mostly as the defect began in another form. At the full cutoff and with opposite finite differences, 12 hops' r²SCAN prefactors moved by 0.08 of a decade (root mean square; 20%), but the harmonic approximation itself wasn't tested. Converged again in cells eight times as large, in r²SCAN at the lower cutoff, 61 barriers moved by 0.10 eV (root mean square; 12% of their mean), and most where the defect rearranges the film widely. Nine more had saddles whose filled level lay over r²SCAN's conduction edge or within 0.3 eV of it, and at least four of those ionised. Even with their electrons kept at the defect, the nine fell by 25% on average (17% in HSE06 at those structures), and two by over 75%. At the same structures, 31 r²SCAN barriers differed in VASP by 0.05 eV (root mean square; 6%). Against the RPA at the same structures, 36 barriers of defects with H were on average 12% lower in r²SCAN, and 7 to 8% in HSE06 and DD-PBE0, while HISS's scattered by 12%. For 24 of bare vacancies, the root mean square difference was 5% in HSE06 and DD-PBE0, 10% in r²SCAN and 14% in HISS. ", "lab_check": "We found no measured barrier or rate that is known to be this defect's, so these values are unchecked. Models of films' anneals and transistors' drift that were built on like calculations have missed their tests against measurements.", "cell": {"atoms": "In48 Ga24 O108", "side_Å": 13.25, "film's_density_g/cm³": 6.44}, "site": "cell 1, site 159 (In2Ga), an O that was chosen at random, apart from its cell's others", "charges": [{"charge": "+2", "start": {"vacant_O_site_in_the_perfect_film,_which_isn't_the_chosen_one": {"its_metals_(and_how_many_O_each_has)": "Ga at 1.94 Å (5 O), In at 2.07 Å (5 O), In at 2.18 Å (7 O), In at 2.51 Å (6 O)", "Bader_charge_e": -1.3, "electron's_potential_energy_over_the_mean_at_O_eV": 0.11}}, "search": "35 relaxations at neighbouring places, 47 NEBs and 55 saddles, after pooling with another search in this cell", "hops": [{"hop": "the vacancy moves", "saddles_on_the_way": 3, "at_the_highest": "a rearrangement on the way", "film's_change": {"furthest_move": "O by 1.53 Å", "move_over_0.5_Å": "6 O and 1 In", "bonds_broken": "4 In–O", "bonds_made": "8 In–O"}, "saddle": {"its_unstable_mode_moves_most": "O", "moving_O's_metals": "Ga at 1.81 Å (4 O), In at 2.12 Å (6 O)", "atoms_within_3.5_Å_of_the_moving_O_xyz": "O 0.00 0.00 0.00; Ga 1.68 -0.60 0.30; In -0.82 1.08 -1.63; In 0.10 2.54 1.23; O 2.53 0.76 1.23; In -1.39 -2.41 1.06; O -2.72 1.25 -0.38; O 2.67 -0.90 -1.21; O -0.75 2.93 -0.72; O 1.95 -2.12 1.33; O -2.21 -2.13 -0.92; O -2.28 -0.82 2.15; O 0.82 1.12 -2.93; O -1.28 1.70 2.46; O 0.84 -0.48 3.12; Ga -0.96 -0.04 3.15; Ga 2.00 -0.26 -2.81; O -2.07 -0.26 -2.77", "imaginary_wavenumber_cm⁻¹": 116}, "end": {"metals_about_the_emptied_site": "In3Ga"}, "end_over_the_start_eV": {"r²SCAN": 0.18, "HSE06": 0.13, "DD-PBE0": 0.13, "HISS": 0.05, "HSE06, relaxed": 0.12}, "barrier_eV": {"r²SCAN": 0.33, "HSE06": 0.32, "DD-PBE0": 0.32, "HISS": 0.29, "HSE06, relaxed": 0.32}, "barrier's_range_across_methods": {"eV": 0.04, "percent_of_their_mean": 14}, "zero-point_change_eV": 0.0, "other_saddles_that_slow_it": [{"over_r²SCAN's_highest_eV": {"r²SCAN": -0.07, "HSE06": -0.08, "DD-PBE0": -0.08, "HISS": -0.08}, "imaginary_wavenumber_cm⁻¹": 54, "zero-point_change_eV": 0.01, "prefactor_THz": {"100 °C": 0.98, "250 °C": 1.1, "400 °C": 1.1}}], "rates": {"100 °C": {"prefactor_THz": 2.0, "log10_of_the_rate_per_second": {"r²SCAN": 7.7, "HSE06": 7.9, "DD-PBE0": 8.0, "HISS": 8.3, "HSE06, relaxed": 7.9}, "range_in_decades": 0.6}, "250 °C": {"prefactor_THz": 2.1, "log10_of_the_rate_per_second": {"r²SCAN": 9.0, "HSE06": 9.1, "DD-PBE0": 9.2, "HISS": 9.4, "HSE06, relaxed": 9.1}, "range_in_decades": 0.4}, "400 °C": {"prefactor_THz": 2.1, "log10_of_the_rate_per_second": {"r²SCAN": 9.6, "HSE06": 9.8, "DD-PBE0": 9.8, "HISS": 10.0, "HSE06, relaxed": 9.7}, "range_in_decades": 0.4}}, "notes": ["Its rates count the other saddle given too, while the barrier and the prefactor beside them are those of r²SCAN's highest alone. A height over it is from single points at both saddles, as the search left them, with spin tested only at a narrow gap. Relaxed HSE06 takes HSE06's."]}, {"hop": "the vacancy moves", "saddles_on_the_way": 4, "at_the_highest": "a rearrangement on the way", "film's_change": {"furthest_move": "O by 1.94 Å", "move_over_0.5_Å": "7 O and 1 Ga", "bonds_broken": "3 In–O and 4 Ga–O", "bonds_made": "2 In–O and 5 Ga–O"}, "saddle": {"its_unstable_mode_moves_most": "O", "moving_O's_metals": "Ga at 1.83 Å (4 O), Ga at 2.01 Å (5 O), Ga at 2.34 Å (5 O)", "atoms_within_3.5_Å_of_the_moving_O_xyz": "O 0.00 0.00 0.00; Ga 0.28 -1.78 -0.33; Ga -1.98 -0.05 0.35; Ga 1.86 1.41 -0.15; O -2.03 1.50 -0.75; O -1.35 -2.28 0.62; O 1.88 1.02 1.75; O 0.63 2.65 -0.76; O 1.41 -2.28 1.05; In -0.13 1.09 2.68; O -2.00 0.37 2.14; O 1.06 -2.27 -1.87; In -0.92 1.61 -2.52; O 0.55 0.36 -3.20; O 2.92 0.70 -1.61", "imaginary_wavenumber_cm⁻¹": 99}, "end": {"metals_about_the_emptied_site": "InGa2"}, "end_over_the_start_eV": {"r²SCAN": 0.26, "HSE06": 0.49, "DD-PBE0": 0.52, "HISS": 0.87, "HSE06, relaxed": 0.51}, "barrier_eV": {"r²SCAN": 0.52, "HSE06": 0.77, "DD-PBE0": 0.8, "HISS": 1.19, "HSE06, relaxed": 0.82}, "barrier's_range_across_methods": {"eV": 0.67, "percent_of_their_mean": 81}, "zero-point_change_eV": -0.12, "rates": {"100 °C": {"prefactor_THz": 56.0, "log10_of_the_rate_per_second": {"r²SCAN": 6.7, "HSE06": 3.3, "DD-PBE0": 2.9, "HISS": -2.3, "HSE06, relaxed": 2.7}, "range_in_decades": 9.0}, "250 °C": {"prefactor_THz": 31.0, "log10_of_the_rate_per_second": {"r²SCAN": 8.5, "HSE06": 6.1, "DD-PBE0": 5.8, "HISS": 2.0, "HSE06, relaxed": 5.6}, "range_in_decades": 6.4}, "400 °C": {"prefactor_THz": 24.0, "log10_of_the_rate_per_second": {"r²SCAN": 9.5, "HSE06": 7.6, "DD-PBE0": 7.4, "HISS": 4.5, "HSE06, relaxed": 7.2}, "range_in_decades": 5.0}}}, {"hop": "the vacancy moves", "saddles_on_the_way": 3, "at_the_highest": "a rearrangement on the way", "film's_change": {"furthest_move": "O by 1.55 Å", "move_over_0.5_Å": "5 O", "bonds_broken": "1 In–O and 1 Ga–O", "bonds_made": "2 In–O and 1 Ga–O"}, "saddle": {"its_unstable_mode_moves_most": "O", "moving_O's_metals": "Ga at 1.86 Å (4 O), In at 2.20 Å (5 O), In at 2.21 Å (6 O)", "atoms_within_3.5_Å_of_the_moving_O_xyz": "O 0.00 0.00 0.00; Ga 0.81 1.05 -1.30; In -1.49 0.62 1.49; In 1.08 -1.49 1.22; Ga -0.92 -2.01 -1.47; O -0.82 -1.26 2.35; O -0.18 -2.79 -0.02; O 2.40 1.49 -0.40; O -0.53 2.09 -1.96; O 2.55 -1.46 -0.33; O -2.33 -0.91 -1.71; Ga 2.10 1.80 1.45; O 0.88 1.36 2.81; O 1.88 0.32 -2.72; O -1.99 2.54 0.97", "imaginary_wavenumber_cm⁻¹": 89}, "end": {"metals_about_the_emptied_site": "In2Ga2"}, "end_over_the_start_eV": {"r²SCAN": 0.43, "HSE06": 0.56, "DD-PBE0": 0.57, "HISS": 0.79, "HSE06, relaxed": 0.57}, "barrier_eV": {"r²SCAN": 0.59, "HSE06": 0.75, "DD-PBE0": 0.77, "HISS": 1.02, "HSE06, relaxed": 0.77}, "barrier's_range_across_methods": {"eV": 0.43, "percent_of_their_mean": 55}, "zero-point_change_eV": -0.08, "rates": {"100 °C": {"prefactor_THz": 31.0, "log10_of_the_rate_per_second": {"r²SCAN": 5.5, "HSE06": 3.3, "DD-PBE0": 3.1, "HISS": -0.3, "HSE06, relaxed": 3.0}, "range_in_decades": 5.8}, "250 °C": {"prefactor_THz": 23.0, "log10_of_the_rate_per_second": {"r²SCAN": 7.6, "HSE06": 6.1, "DD-PBE0": 6.0, "HISS": 3.5, "HSE06, relaxed": 5.9}, "range_in_decades": 4.1}, "400 °C": {"prefactor_THz": 20.0, "log10_of_the_rate_per_second": {"r²SCAN": 8.9, "HSE06": 7.7, "DD-PBE0": 7.5, "HISS": 5.6, "HSE06, relaxed": 7.5}, "range_in_decades": 3.2}}}, {"hop": "the vacancy moves", "saddles_on_the_way": 3, "at_the_highest": "a rearrangement on the way", "film's_change": {"furthest_move": "O by 1.81 Å", "move_over_0.5_Å": "16 O, 1 In and 1 Ga", "bonds_broken": "5 In–O and 4 Ga–O", "bonds_made": "5 In–O and 7 Ga–O"}, "saddle": {"its_unstable_mode_moves_most": "O", "moving_O's_metals": "Ga at 1.85 Å (4 O), In at 2.09 Å (6 O), In at 2.19 Å (5 O)", "atoms_within_3.5_Å_of_the_moving_O_xyz": "O 0.00 0.00 0.00; Ga -0.70 1.42 0.96; In -0.37 -1.23 -1.64; In 2.05 0.28 0.73; O 0.92 2.26 0.44; Ga 0.75 1.88 -1.66; O 1.36 -1.01 2.22; O 0.28 0.52 -2.85; O -2.27 0.03 -1.97; O -0.79 0.96 2.83; O -1.77 -2.57 -0.64; O -2.11 2.37 0.33; O 3.15 -0.45 -0.87; O 1.25 -2.67 -1.64; Ga -2.69 -2.01 0.78", "imaginary_wavenumber_cm⁻¹": 112}, "end": {"metals_about_the_emptied_site": "In2Ga2"}, "end_over_the_start_eV": {"r²SCAN": -0.02, "HSE06": 0.09, "DD-PBE0": 0.11, "HISS": 0.32, "HSE06, relaxed": 0.1}, "barrier_eV": {"r²SCAN": 1.06, "HSE06": 1.27, "DD-PBE0": 1.29, "HISS": 1.62, "HSE06, relaxed": 1.28}, "barrier's_range_across_methods": {"eV": 0.55, "percent_of_their_mean": 43}, "zero-point_change_eV": -0.1, "rates": {"100 °C": {"prefactor_THz": 450.0, "log10_of_the_rate_per_second": {"r²SCAN": 0.3, "HSE06": -2.4, "DD-PBE0": -2.8, "HISS": -7.2, "HSE06, relaxed": -2.6}, "range_in_decades": 7.5}, "250 °C": {"prefactor_THz": 300.0, "log10_of_the_rate_per_second": {"r²SCAN": 4.3, "HSE06": 2.3, "DD-PBE0": 2.0, "HISS": -1.1, "HSE06, relaxed": 2.2}, "range_in_decades": 5.3}, "400 °C": {"prefactor_THz": 260.0, "log10_of_the_rate_per_second": {"r²SCAN": 6.5, "HSE06": 4.9, "DD-PBE0": 4.7, "HISS": 2.3, "HSE06, relaxed": 4.8}, "range_in_decades": 4.2}}}]}, {"charge": "0", "start": {"vacant_O_site_in_the_perfect_film": {"its_metals_(and_how_many_O_each_has)": "Ga at 1.85 Å (4 O), In at 2.02 Å (5 O), In at 2.10 Å (6 O)", "Bader_charge_e": -1.31, "electron's_potential_energy_over_the_mean_at_O_eV": 0.05}, "trapped_electrons": {"of_the_highest_filled_level": "In with 4 O has 23% (and gains 0.64 e), In with 5 O has 14% (and gains 0.40 e)", "closest_of_those_metals": "In–In at 2.84 Å, against 3.42 in the perfect film"}}, "search": "13 relaxations at neighbouring places, 17 NEBs and 20 saddles", "ionising": "It can give electrons to the conduction band. In r²SCAN the lowest such way found has its top 0.03 eV over the start. That is only an upper bound, and has no rate, since the band lies well over its true edge at this k-point. That way is lower than any hop that was found at this charge, so in r²SCAN it would probably ionise first.", "hops": [{"hop": "the vacancy moves", "saddles_on_the_way": 1, "film's_change": {"furthest_move": "O by 2.39 Å", "move_over_0.5_Å": "3 O and 1 In", "bonds_broken": "3 In–O", "bonds_made": "2 In–O and 1 Ga–O"}, "saddle": {"its_unstable_mode_moves_most": "O", "moving_O's_metals": "Ga at 1.86 Å (4 O), In at 2.05 Å (4 O), In at 2.28 Å (4 O)", "atoms_within_3.5_Å_of_the_moving_O_xyz": "O 0.00 0.00 0.00; Ga 0.49 1.36 -1.16; In -0.39 0.10 2.02; In 2.01 -1.07 0.14; O 0.99 -1.54 2.02; O 1.52 0.49 -2.39; O -0.91 -2.82 0.12; O -1.04 2.16 -1.75; O 1.36 2.65 -0.10; In -2.65 -1.63 0.22; O 0.74 1.66 2.78; Ga -1.99 2.85 -0.36", "imaginary_wavenumber_cm⁻¹": 78}, "end": {"trapped_electrons": {"of_the_highest_filled_level": "In with 3 O has 25% (and gains 0.80 e), In with 6 O has 8% (and gains 0.23 e)", "closest_of_those_metals": "In–In at 2.97 Å, against 3.25 in the perfect film"}, "metals_about_the_emptied_site": "In3Ga"}, "end_over_the_start_eV": {"r²SCAN": 0.88, "HSE06": 0.91, "DD-PBE0": 0.92, "HISS": 1.08}, "barrier_eV": {"r²SCAN": 1.26, "HSE06": 1.52, "DD-PBE0": 1.62, "HISS": 2.04, "HSE06, relaxed": 1.56}, "barrier's_range_across_methods": {"eV": 0.78, "percent_of_their_mean": 49}, "zero-point_change_eV": -0.06, "rates": {"100 °C": {"prefactor_THz": 75.0, "log10_of_the_rate_per_second": {"DD-PBE0": -8.0}}, "250 °C": {"prefactor_THz": 59.0, "log10_of_the_rate_per_second": {"DD-PBE0": -1.8}}, "400 °C": {"prefactor_THz": 53.0, "log10_of_the_rate_per_second": {"DD-PBE0": 1.6}}}, "notes": ["At the saddle, in r²SCAN, HSE06, HISS and relaxed HSE06, the highest filled level lies over the conduction edge or within 0.3 eV of it, so in a larger cell the band may take its electrons.", "At the saddle, the program warns of gap_may_close in relaxed HSE06.", "At the end, relaxing in HSE06 led to another structure, with a move of 0.8 Å, so that has no value."]}], "notes": ["At the start, in r²SCAN, the highest filled level lies over the conduction edge or within 0.3 eV of it, so in a larger cell the band may take its electrons."]}], "note_on_the_runs": "A run of rough relaxations has up to four, with the time of all and the steps of the longest.", "run_times": ["rough r²SCAN relaxations of a search, in our DFT code, 18 runs (179 atoms): 81 to 686 s each on 8 vCPUs (AMD EPYC, Intel Xeon).", "rough r²SCAN bands, with their saddles and descents, in our DFT code, 64 runs (179 atoms): 123 to 2,288 s each on 8 vCPUs (AMD EPYC, Intel Xeon).", "a rough r²SCAN saddle and its descents, in our DFT code, 2 runs (179 atoms): 409 to 497 s each on 4 vCPUs (AMD EPYC 9755).", "r²SCAN saddle search and single point, in our DFT code, 6 runs (179 atoms): 214 to 467 s each on 8 vCPUs (AMD EPYC, AMD EPYC 9755).", "single points in HSE06, DD-PBE0, HISS, with the search for lower states, in our DFT code, 2 runs (179 atoms): 40 s each on one H100.", "HSE06 saddle search and single point, in our DFT code (179 atoms): 31 s on one H100.", "r²SCAN relaxation and single point, in our DFT code, 5 runs (179 atoms): 169 to 276 s each on 8 vCPUs (AMD EPYC).", "HSE06 relaxation and single point, in our DFT code (179 atoms): 25 s on one H100.", "the whole cell's rough r²SCAN force constants, by finite differences, in our DFT code, 6 runs (179 atoms): 182 to 234 s each on one H200.", "the whole cell's rough r²SCAN force constants, by finite differences, in our DFT code, 3 runs (179 atoms): 202 to 233 s each on one H100.", "single points in HSE06, DD-PBE0, HISS, with the search for lower states, in our DFT code, 8 runs (179 atoms): 37 to 132 s each on one H200.", "HSE06 saddle search and single point, in our DFT code, 4 runs (179 atoms): 28 to 35 s each on one H200.", "HSE06 relaxation and single point, in our DFT code, 4 runs (179 atoms): 21 to 22 s each on one H200.", "single points in r²SCAN, HSE06, DD-PBE0, HISS, with the search for lower states, in our DFT code, 3 runs (179 atoms): 42 to 66 s each on one H100."]}